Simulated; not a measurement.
{"series": "The 180° wall on (010), with the tetragonal pattern reversed and the polar layers in register, which is locally Pbca, moving so that the threefold oxygens pass through the cations' plane, into the next tetrahedron along c, with a vacancy of O, neutral, at (0.25, 0.25, 0.25) of the non-polar parent's cell, in a supercell of 168 sites", "what_changes": "the crystal", "about": "These values are gathered from the members' own records, and the series may have further members that aren't given here. A pair of members is compared in the methods that have both. The methods disagree on it if two put it in opposite orders, each by more than any stated margin, and it's otherwise too close to tell if one is within that margin. Signs are counted likewise. A percentage is null where the mean size is within the margin. Agreement between methods doesn't show that they're right.", "quantities": [{"quantity": "the defect's binding energy to the wall, in eV", "methods_and_checks": ["Plane-wave PAW DFT at 0 K in the DFT code. The structures are r²SCAN+rVV10's, and the other methods are single points on those, scaled to their own lattices. No measured binding energy was found. In cells of 1.5 to 2.25 times the area, those of 54 cases in wurtzites changed on average by 7% of their mean size (one more took another form), three in PbTiO₃ by 27% and nine in HfO₂ by 23%."], "members": [{"member": "HfO₂", "r²SCAN+rVV10": 0.006, "r²SCAN": 0.006, "PBEsol": 0.012, "LDA": 0.013, "HSE06": 0.007}, {"member": "Hf₀.₅Zr₀.₅O₂ (ordered, in planes that alternate along c)", "r²SCAN+rVV10": 0.002, "r²SCAN": 0.003, "PBEsol": 0.007, "LDA": 0.006, "HSE06": 0.002}, {"member": "ZrO₂", "r²SCAN+rVV10": 0.017, "r²SCAN": 0.02, "PBEsol": 0.028, "LDA": 0.026, "HSE06": 0.02}], "agreement": {"margin": 0.02, "all methods": {"on_each_member's_sign": {"agree": 0, "disagree": 0, "too_close_to_tell": 3}, "on_each_pair's_order": {"agree": 0, "disagree": 0, "too_close_to_tell": 3}}, "r²SCAN against r²SCAN+rVV10": {"on_each_member's_sign": {"agree": 0, "disagree": 0, "too_close_to_tell": 3}, "on_each_pair's_order": {"agree": 0, "disagree": 0, "too_close_to_tell": 3}, "mean_difference": 0.00133, "mean_absolute_difference_as_percent_of_the_mean_size": null, "mean_absolute_difference_in_changes_between_members_as_percent_of_their_mean_size": null}, "PBEsol against r²SCAN+rVV10": {"on_each_member's_sign": {"agree": 0, "disagree": 0, "too_close_to_tell": 3}, "on_each_pair's_order": {"agree": 0, "disagree": 0, "too_close_to_tell": 3}, "mean_difference": 0.00733, "mean_absolute_difference_as_percent_of_the_mean_size": null, "mean_absolute_difference_in_changes_between_members_as_percent_of_their_mean_size": null}, "LDA against r²SCAN+rVV10": {"on_each_member's_sign": {"agree": 0, "disagree": 0, "too_close_to_tell": 3}, "on_each_pair's_order": {"agree": 0, "disagree": 0, "too_close_to_tell": 3}, "mean_difference": 0.00667, "mean_absolute_difference_as_percent_of_the_mean_size": null, "mean_absolute_difference_in_changes_between_members_as_percent_of_their_mean_size": null}, "HSE06 against r²SCAN+rVV10": {"on_each_member's_sign": {"agree": 0, "disagree": 0, "too_close_to_tell": 3}, "on_each_pair's_order": {"agree": 0, "disagree": 0, "too_close_to_tell": 3}, "mean_difference": 0.00133, "mean_absolute_difference_as_percent_of_the_mean_size": null, "mean_absolute_difference_in_changes_between_members_as_percent_of_their_mean_size": null}}}, {"quantity": "the barrier of the step through the defect, as the mean of its two directions, less the clean wall's, in eV", "methods_and_checks": ["Plane-wave PAW DFT at 0 K in the DFT code. The structures are r²SCAN+rVV10's, and the other methods are single points on those, scaled to their own lattices. These barriers are for a periodic cell, and none has been checked against a measurement. In AlN eight defects' effects on one changed by 100% of their mean size, on average, in a cell of twice the area."], "members": [{"member": "HfO₂", "r²SCAN+rVV10": 0.041, "r²SCAN": 0.044, "PBEsol": 0.033, "LDA": 0.03, "HSE06": 0.041}, {"member": "Hf₀.₅Zr₀.₅O₂ (ordered, in planes that alternate along c)", "r²SCAN+rVV10": 0.046, "r²SCAN": 0.049, "PBEsol": 0.039, "LDA": 0.037, "HSE06": 0.045}, {"member": "ZrO₂", "r²SCAN+rVV10": 0.037, "r²SCAN": 0.041, "PBEsol": 0.031, "LDA": 0.027, "HSE06": 0.039}], "agreement": {"margin": 0.02, "all methods": {"on_each_member's_sign": {"agree": 3, "disagree": 0}, "on_each_pair's_order": {"agree": 0, "disagree": 0, "too_close_to_tell": 3}}, "r²SCAN against r²SCAN+rVV10": {"on_each_member's_sign": {"agree": 3, "disagree": 0}, "on_each_pair's_order": {"agree": 0, "disagree": 0, "too_close_to_tell": 3}, "mean_difference": 0.00333, "mean_absolute_difference_as_percent_of_the_mean_size": 8.1, "mean_absolute_difference_in_changes_between_members_as_percent_of_their_mean_size": null}, "PBEsol against r²SCAN+rVV10": {"on_each_member's_sign": {"agree": 3, "disagree": 0}, "on_each_pair's_order": {"agree": 0, "disagree": 0, "too_close_to_tell": 3}, "mean_difference": -0.007, "mean_absolute_difference_as_percent_of_the_mean_size": 16.9, "mean_absolute_difference_in_changes_between_members_as_percent_of_their_mean_size": null}, "LDA against r²SCAN+rVV10": {"on_each_member's_sign": {"agree": 3, "disagree": 0}, "on_each_pair's_order": {"agree": 0, "disagree": 0, "too_close_to_tell": 3}, "mean_difference": -0.01, "mean_absolute_difference_as_percent_of_the_mean_size": 24.2, "mean_absolute_difference_in_changes_between_members_as_percent_of_their_mean_size": null}, "HSE06 against r²SCAN+rVV10": {"on_each_member's_sign": {"agree": 3, "disagree": 0}, "on_each_pair's_order": {"agree": 0, "disagree": 0, "too_close_to_tell": 3}, "mean_difference": 0.000333, "mean_absolute_difference_as_percent_of_the_mean_size": 2.4, "mean_absolute_difference_in_changes_between_members_as_percent_of_their_mean_size": null}}}, {"quantity": "the highest climb to pass the defect, in the harder direction, less the clean wall's barrier, in eV", "methods_and_checks": ["Plane-wave PAW DFT at 0 K in the DFT code. The structures are r²SCAN+rVV10's, and the other methods are single points on those, scaled to their own lattices. These barriers are for a periodic cell, and none has been checked against a measurement. In AlN eight defects' effects on one changed by 100% of their mean size, on average, in a cell of twice the area."], "members": [{"member": "HfO₂", "r²SCAN+rVV10": 0.047, "r²SCAN": 0.05, "PBEsol": 0.038, "LDA": 0.036, "HSE06": 0.047}, {"member": "Hf₀.₅Zr₀.₅O₂ (ordered, in planes that alternate along c)", "r²SCAN+rVV10": 0.047, "r²SCAN": 0.049, "PBEsol": 0.041, "LDA": 0.039, "HSE06": 0.045}, {"member": "ZrO₂", "r²SCAN+rVV10": 0.044, "r²SCAN": 0.05, "PBEsol": 0.043, "LDA": 0.038, "HSE06": 0.049}], "agreement": {"margin": 0.02, "all methods": {"on_each_member's_sign": {"agree": 3, "disagree": 0}, "on_each_pair's_order": {"agree": 0, "disagree": 0, "too_close_to_tell": 3}}, "r²SCAN against r²SCAN+rVV10": {"on_each_member's_sign": {"agree": 3, "disagree": 0}, "on_each_pair's_order": {"agree": 0, "disagree": 0, "too_close_to_tell": 3}, "mean_difference": 0.00367, "mean_absolute_difference_as_percent_of_the_mean_size": 8.0, "mean_absolute_difference_in_changes_between_members_as_percent_of_their_mean_size": null}, "PBEsol against r²SCAN+rVV10": {"on_each_member's_sign": {"agree": 3, "disagree": 0}, "on_each_pair's_order": {"agree": 0, "disagree": 0, "too_close_to_tell": 3}, "mean_difference": -0.00533, "mean_absolute_difference_as_percent_of_the_mean_size": 11.6, "mean_absolute_difference_in_changes_between_members_as_percent_of_their_mean_size": null}, "LDA against r²SCAN+rVV10": {"on_each_member's_sign": {"agree": 3, "disagree": 0}, "on_each_pair's_order": {"agree": 0, "disagree": 0, "too_close_to_tell": 3}, "mean_difference": -0.00833, "mean_absolute_difference_as_percent_of_the_mean_size": 18.1, "mean_absolute_difference_in_changes_between_members_as_percent_of_their_mean_size": null}, "HSE06 against r²SCAN+rVV10": {"on_each_member's_sign": {"agree": 3, "disagree": 0}, "on_each_pair's_order": {"agree": 0, "disagree": 0, "too_close_to_tell": 3}, "mean_difference": 0.001, "mean_absolute_difference_as_percent_of_the_mean_size": 5.1, "mean_absolute_difference_in_changes_between_members_as_percent_of_their_mean_size": null}}}]}